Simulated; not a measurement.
{"formula": "Y8ZnIn3", "space_group": "P6_3mc", "property": "magnetic ground state among collinear orders", "method": {"name": "r²SCAN", "program": "dft", "known_error": "On metals with no moment on V to Ni or in an f shell in our tests, it told rightly whether a magnet has a net moment or is an antiferromagnet in 4 of 7, gave moments to 7 of 18 that have no magnetic order, and made weak magnets' moments several times too large. Its competing phases and elements may have used any of our builds. Put on one zero, their energies agreed within 0.13 meV per atom in nine of ten, but about one magnetic run in fifty ended in another state."}, "notes": ["The moments are spins alone, and a site's is that within a sphere whose radius is about 0.4 of its atom's shortest bond.", "A label such as Y1 counts that element's sites, in the structure's order.", "The polarisation is averaged over about 0.1 eV.", "r²SCAN can give a metal moments that are too large, or that the real one lacks, and can choose the wrong order."], "caution": "Some of these results are doubtful; see the notes after them.", "structure": {"cell": {"a": 10.651, "c": 6.829}, "sites": [["Y", "2a", 0, 0, 0], ["Y", "2b", "1/3", "2/3", 0.1295], ["Y", "6c", 0.171, 0.829, 0.7656], ["Y", "6c", 0.4766, 0.5234, 0.485], ["Zn", "2b", "1/3", "2/3", 0.7034], ["In", "6c", 0.1661, 0.8339, 0.2471]], "relaxed_in": "r²SCAN", "starting_structure": "a guess, made by putting other elements into another crystal's structure, and relaxing or resizing it with learned potentials"}, "values": {"magnetic_order": "ferromagnetic", "kind_of_order_is_decided_in_this_method": true, "net_moment_μB_per_formula_unit": 2.4, "magnetisation_T": 0.083, "site_moments_μB": {"Y1": 0.37, "Y3": 0.15, "Y4": 0.15, "In": -0.04}, "spin_polarisation_at_fermi_level_percent": 40, "list_of_orders": [{"order": "parallel spins (0.2 μB on only 4/7 of the Y)", "energy_meV_per_magnetic_atom": 0}, {"order": "another order (0.4 μB on only 1/7 of the Y)", "energy_meV_per_magnetic_atom": 34}, {"order": "no moments", "energy_meV_per_magnetic_atom": 83}]}, "ground_state": {"method": "r²SCAN", "program": "dft", "energy_above_hull_meV_per_atom": 0}, "notes_on_the_results": {"notes": ["By their coarse meshes of k-points, the list's energies can be several meV off.", "This is the lowest state found from nine collinear starts. The list's distances and energies, per magnetic atom, are from rougher runs with fewer k-points, on the structure relaxed from parallel spins. With the full k-points, and relaxed only where that promised a gain, the best other state lies 36 meV per magnetic atom higher. Most of the moment lies outside the spheres of the atoms that count as magnetic, so these energies aren't couplings between those atoms' spins. The atoms that count as magnetic here are 1/8 of the Y."]}}